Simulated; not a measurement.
{"series": "Wet etching by H₃O⁺ (hydrolysis), with 2 further water molecules: Si–CH₃, with OH or F on the centre", "what_changes": "the number of F groups on the centre", "about": "These values are gathered from the members' own records, and the series may have further members that aren't given here. A pair of members is compared in the methods that have both. The methods disagree on it if two put it in opposite orders, each by more than any stated margin, and it's otherwise too close to tell if one is within that margin. Signs are counted likewise. A percentage is null where the mean size is within the margin. Agreement between methods doesn't show that they're right.", "quantities": [{"quantity": "the free-energy barrier at 25 °C, in kJ/mol, as the largest rise from the separate reactants, their complex or an intermediate", "methods_and_checks": ["Each cluster is a free molecule, whose name gives the bond that breaks after a dash, or as atoms 1 and 2 of its SMILES, and one step's rate isn't a film's etch rate. The functionals' values are def2-TZVPD single points by PySCF 2.15.1, in SMD water unless another continuum is named, on B3LYP-D4's structures, which a learned potential proposed, and with B3LYP-D4's vibrations. Any CCSD(T) is Psi4 1.11's DLPNO, with MP2's correction to the basis limit and ωB97M-V's solvation. The separate reactants are the cluster alone, and the etchant with its waters, each at 1 mol/L but for water, which is pure. Every method's barrier is along the path whose top is the lowest found by ωB97M-V, though it may start from a minimum beside that path, and every method's highest free energy is on that same path, which needn't be the lowest by the other methods. These calculations missed their check against measurements. ωB97M-V's barriers are 13 kJ/mol (17%) off on average for molecules in water, and order 49 of 53 clearly different pairs rightly, but its differences are about as far off as the measured ones are large. Against films' etch rates it's 27 kJ/mol (30%) off for Si, Ge and their compounds, and 44 (54%) too low for metals' oxides. It orders only 24 of 35 clear pairs of films rightly, and wrongly makes nitride faster than silica in dilute HF, and Ge slower than Si in H₂O₂.", "H₃O⁺ has to stay beside the bond, and one of its own few waters attacks, so its barrier is probably higher than in a bath. ", "Water's own path also runs in such a bath, so a barrier above water's doesn't mean that this etchant slows the step."], "members": [{"member": "Si(OH)₃–CH₃", "note": "Dissociative.", "ωB97M-V": 164.0, "PBE0-D3(BJ)": 156.8, "r²SCAN-D4": 149.5, "LC-ωPBE-D3(BJ)": 165.7, "CCSD(T)": 170.8, "ωB97M-V in C-PCM": 158.8}, {"member": "SiF₃–CH₃", "note": "Associative.", "PBE0-D3(BJ)": 181.2, "r²SCAN-D4": 167.8, "LC-ωPBE-D3(BJ)": 182.4, "CCSD(T)": 198.8, "ωB97M-V in C-PCM": 198.3}]}, {"quantity": "the path's highest free energy above the separate reactants at 25 °C, in kJ/mol", "methods_and_checks": ["Each cluster is a free molecule, whose name gives the bond that breaks after a dash, or as atoms 1 and 2 of its SMILES, and one step's rate isn't a film's etch rate. The functionals' values are def2-TZVPD single points by PySCF 2.15.1, in SMD water unless another continuum is named, on B3LYP-D4's structures, which a learned potential proposed, and with B3LYP-D4's vibrations. Any CCSD(T) is Psi4 1.11's DLPNO, with MP2's correction to the basis limit and ωB97M-V's solvation. The separate reactants are the cluster alone, and the etchant with its waters, each at 1 mol/L but for water, which is pure. Every method's barrier is along the path whose top is the lowest found by ωB97M-V, though it may start from a minimum beside that path, and every method's highest free energy is on that same path, which needn't be the lowest by the other methods. These calculations missed their check against measurements. ωB97M-V's barriers are 13 kJ/mol (17%) off on average for molecules in water, and order 49 of 53 clearly different pairs rightly, but its differences are about as far off as the measured ones are large. Against films' etch rates it's 27 kJ/mol (30%) off for Si, Ge and their compounds, and 44 (54%) too low for metals' oxides. It orders only 24 of 35 clear pairs of films rightly, and wrongly makes nitride faster than silica in dilute HF, and Ge slower than Si in H₂O₂.", "H₃O⁺ has to stay beside the bond, and one of its own few waters attacks, so its barrier is probably higher than in a bath. ", "Water's own path also runs in such a bath, so a barrier above water's doesn't mean that this etchant slows the step."], "members": [{"member": "Si(OH)₃–CH₃", "ωB97M-V": 164.0, "PBE0-D3(BJ)": 156.8, "r²SCAN-D4": 149.5, "LC-ωPBE-D3(BJ)": 165.7, "CCSD(T)": 170.8, "ωB97M-V in C-PCM": 158.8}, {"member": "SiF₃–CH₃", "PBE0-D3(BJ)": 181.2, "r²SCAN-D4": 167.8, "LC-ωPBE-D3(BJ)": 182.4, "CCSD(T)": 198.8, "ωB97M-V in C-PCM": 198.3}]}]}